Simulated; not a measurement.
{"film": "amorphous In–Ga oxide (In:Ga = 3:1)", "defect": "one F in place of an O", "series": "F atoms in place of O in amorphous In–Ga oxide (In:Ga = 3:1), from site to site", "method": "Plane-wave PAW DFT in our DFT code, at the one k-point (¼, ¼, ¼) and at the film's own fixed lattice. r²SCAN found the structures, with the middle of a smooth cutoff at 330 eV in the searches and then at 540 eV. HSE06, DD-PBE0 and HISS are single points at those structures, at 510 eV. DD-PBE0 has 1/ε∞ = 0.255 of exact exchange, by the film's calculated ε∞, and HISS is a double range-separated hybrid. An even number of electrons was relaxed without spin, and then tested for a lower magnetic state in r²SCAN, but not in the hybrids. \"HSE06, relaxed\" is no single point, but has each structure converged again in HSE06. At each charge DFT relaxed starting structures about the site. Where a first round of those gave a form of the wanted sort, with an even number of electrons, a learned potential proposed more. The lowest form of that sort was taken, which needn't be the lowest in the cell. Where hops were searched, it then settled, step by step, into any lower minimum that it reaches with its charge kept, either over less than 0.2 eV or, if that minimum is no hop away, by a way no higher than its lowest hop. The film wasn't annealed about it. At +1 it's the ion F⁻ at the chosen O's site, or within 2.5 Å of it. At −1, r²SCAN searched for a form that traps two further electrons on metals, of which one lies within 4.2 Å of that site or of the ion. Where there is none, or the level (+1/−1) lies over the conduction edge, it's a shallow donor as far as this search shows, and any such trap is at most metastable. Its starts had the ion at or beside its site, so that form and level are for an ion that has had no time to diffuse away. Parting into a neutral vacancy and a distant ion is often lower, and is estimated apart, where both were calculated. That adds the vacancy's formation energy to that of the added ion that is its cell's lowest in r²SCAN, with no interaction or barrier. Charge 0 wasn't searched, since all three traps of one electron that we tested gave it to the band in a larger cell. A hop moves the defect by over 1.5 Å, or changes which anions are bonded to each other. It keeps its charge all the way, and in r²SCAN has a barrier back of at least 0.15 eV. Ways on which the charge leaves for a band weren't aimed at, and don't count. A move of under 2.5 Å counts only if the ion both loses a metal and gains one. Changing places with an O was hardly searched. A hop may only cross the void that it's in, and leaving that can take several times as much, so the lowest doesn't show how mobile it is. Its hops were aimed at places between the film's atoms. Most leave its own site vacant, though an O may move in. Those by way of a second vacancy, which may be far lower, weren't searched. A hop's barrier is r²SCAN's highest saddle over the start, with no zero-point energy or correction for images. Where it has several, those within 0.1 eV of that one were tested too, and some lower ones, as where its prefactor is large. Its rate adds the waiting time over any of them that lengthens the wait by a quarter or more in some method. An untested one may still be the slowest. A rate is along that one way, and counts no time in any minimum but the start. A hop's end may fall further. A single hop may be undone, so these aren't the activation energies of diffusion. Climbing-image nudged elastic bands (NEBs) ran towards the likeliest neighbouring minima. A saddle was sought at each hump, and any that converged was relaxed down both sides, until saddles, or NEBs with no hump, joined the two ends, or a few rounds had run. The lowest hops found are given, with each sort of end in turn. Rates are from harmonic transition-state theory with quantum modes and no thermal expansion, times Skodje and Truhlar's tunnelling factor for a parabolic barrier. A prefactor is one saddle's rate divided by exp(−barrier/kT), so it includes the zero-point energy, which the barrier leaves out. Every method's rate has r²SCAN's prefactor, in which any other mode within 15 cm⁻¹ of zero counts as 15. The modes are the whole cell's, at the lower cutoff. Structures and charges are r²SCAN's. A way that was still unjoined after a few rounds of NEBs was dropped, unless those put it under every joined hop, in which case more were run. In, Ga and Zn count as bonded to O, F or N within 2.65, 2.35 and 2.5 Å, and to Cl within 0.35 more. Two anions are bonded within 2.1 Å, or 2.3 with Cl. A metal's count of O leaves out an added O₂. Its bond to O is broken or made if it passes that length by 0.15 Å on both sides.", "film's_making": "The film is modelled by 8 cubic, periodic and stoichiometric cells of 180 atoms, with no surface and no hydrogen of their own. A learned potential cooled each from a melt, at 10 K/ps from 1,900 to 700 K, at no pressure. r²SCAN relaxed the cells to zero pressure, though a cube keeps a shear stress of about 1 GPa, and aged them: it put a vacancy (neutral, and +2) or a proton at each O, or a hydride beside each metal atom, relaxed, undid that and relaxed again, and kept any form that was over 0.04 eV lower with no O–O or metal–metal bond. A wider search can still find lower ones. A sputtered or ALD film isn't made so, and its structure may differ.", "known_errors": "At 14 sites of seven such defects in two compositions, r²SCAN's search was repeated with about twice the starts and paths. Two, of F and Cl in an O's place, found lower starts and hadn't ended. Of the others' 14 lowest barriers, eight stayed within 0.05 eV, and six fell, by 3 to 23%, so a lower hop is often missed. Converged again in cells four times as large, in r²SCAN at the lower cutoff, 13 barriers moved by 0.06 eV (root mean square; 4% of their mean), and one of them by about 20%. Another, which moves 26 atoms, didn't converge there. At the same structures, 94 r²SCAN barriers, none of them O₂'s, differed in VASP by 0.05 eV (root mean square; 4% of their mean), and the oxide ion's by 9%. Against the RPA at the same structures, 131 barriers of F, Cl, N₂ and the oxide ion differed by 8% in r²SCAN, 4% in HSE06, 5% in DD-PBE0 and 14% in HISS (root mean squares, over their mean of 1.3 eV). These defects' prefactors weren't tested, and nor was the harmonic approximation.", "lab_check": "We know of no measured barrier or rate that is surely this defect's, so these values are unchecked.", "cell": {"atoms": "In54 Ga18 O108", "side_Å": 13.26, "film's_density_g/cm³": 6.51}, "site": "cell 7, site 162 (In3Ga), an O that was chosen at random, apart from its cell's others", "charges": [{"charge": "+1", "start": {"it_is": "a fluoride ion", "its_anions": [{"atom": "F", "its_metals_(and_how_many_O_each_has)": "In at 2.21 Å (5 O), In at 2.36 Å (5 O), In at 2.58 Å (5 O)", "Bader_charge_e": -0.82}]}, "search": "36 relaxations at neighbouring places, 26 NEBs and 23 saddles, some of which may be the same", "hops": [{"hop": "F moves to another place", "its_move_Å": 3.7, "its_metals": {"kept": "In", "lost": "In2", "gained": "In2"}, "from_its_site_at_the_start_and_the_end_Å": [0.0, 3.7], "an_O_ends_within_1_Å_of_where_it_was": false, "saddles_on_the_way": 3, "film's_change": {"furthest_move": "F by 3.70 Å", "move_over_0.5_Å": "1 F, 5 In and 10 O", "bonds_broken": "14 In–O", "bonds_made": "11 In–O"}, "saddle": {"its_unstable_mode_moves_most": "F", "its_anions": [{"atom": "F", "its_metals_(and_how_many_O_each_has)": "In at 2.07 Å (5 O), In at 2.10 Å (5 O)", "Bader_charge_e": -0.81}], "atoms_within_3.5_Å_of_the_moving_F_xyz": "F 0.00 0.00 0.00; In 0.39 -0.75 -1.88; In -0.17 0.78 1.94; O -1.79 -0.42 -1.66; O 1.38 1.82 1.07; O 2.35 -0.72 -1.10; O -2.16 0.92 1.32; O 0.06 -2.69 -0.37; In 2.64 0.10 0.79; O 1.35 -0.85 2.33; In -2.34 1.52 -0.72; O -0.68 2.66 -1.28; O -1.52 -1.94 2.05; In 0.50 -2.70 1.68; In 1.34 2.84 -0.82; In -1.96 -2.57 -1.29", "imaginary_wavenumber_cm⁻¹": 64}, "end": {"it_is": "a fluoride ion", "its_anions": [{"atom": "F", "its_metals_(and_how_many_O_each_has)": "In at 2.24 Å (5 O), In at 2.24 Å (5 O), In at 2.33 Å (6 O)", "Bader_charge_e": -0.81}]}, "end_over_the_start_eV": {"r²SCAN": 1.26, "HSE06": 0.98, "DD-PBE0": 0.97, "HISS": 0.7, "HSE06, relaxed": 0.91}, "barrier_eV": {"r²SCAN": 2.38, "HSE06": 2.28, "DD-PBE0": 2.28, "HISS": 2.2, "HSE06, relaxed": 2.24}, "barrier's_range_across_methods": {"eV": 0.18, "percent_of_their_mean": 8}, "zero-point_change_eV": 0.03, "rates": {"100 °C": {"prefactor_THz": 1.9, "log10_of_the_rate_per_second": {"r²SCAN": -19.9, "HSE06": -18.5, "DD-PBE0": -18.5, "HISS": -17.4, "HSE06, relaxed": -18.0}, "range_in_decades": 2.5}, "250 °C": {"prefactor_THz": 2.4, "log10_of_the_rate_per_second": {"r²SCAN": -10.5, "HSE06": -9.6, "DD-PBE0": -9.6, "HISS": -8.8, "HSE06, relaxed": -9.2}, "range_in_decades": 1.8}, "400 °C": {"prefactor_THz": 2.7, "log10_of_the_rate_per_second": {"r²SCAN": -5.4, "HSE06": -4.6, "DD-PBE0": -4.6, "HISS": -4.0, "HSE06, relaxed": -4.4}, "range_in_decades": 1.4}}, "notes": ["Much of the cell rearranges on the way, so its barrier and prefactor may depend strongly on the cell's size."]}], "barriers_of_the_other_hops_that_were_found,_in_r²SCAN_at_the_lower_cutoff_eV": [2.54, 2.84, 2.85, 3.12, 3.16, 3.41, 3.75, 3.78], "notes": ["While its hops were searched, it settled 0.18 eV under the first search's lowest form, in r²SCAN, and they start from there.", "r²SCAN's search also met a minimum 0.29 eV under the start, with the defect 4.2 Å away and 3 of the atoms moved by over 0.5 Å."]}], "note_on_the_runs": "A run of rough relaxations has up to four, with the time of all and the steps of the longest.", "run_times": ["rough r²SCAN relaxations of a search, in our DFT code, 10 runs (180 atoms): 380 to 2,071 s each on 4 vCPUs (AMD EPYC, Intel Xeon).", "rough r²SCAN bands, with their saddles and descents, in our DFT code, 26 runs (180 atoms): 496 to 7,419 s each on 4 vCPUs (AMD EPYC, Intel Xeon).", "r²SCAN saddle search and single point, in our DFT code (180 atoms): 306 s on 8 vCPUs (AMD EPYC).", "single points in HSE06, DD-PBE0, HISS, with the search for lower states, in our DFT code, 2 runs (180 atoms): 43 to 61 s each on one H100.", "HSE06 saddle search and single point, in our DFT code (180 atoms): 43 s on one H100.", "r²SCAN relaxation and single point, in our DFT code (180 atoms): 200 s on 8 vCPUs (AMD EPYC).", "HSE06 relaxation and single point, in our DFT code (180 atoms): 30 s on one H100.", "the whole cell's rough r²SCAN force constants, by finite differences, in our DFT code, 2 runs (180 atoms): 241 to 280 s each on one H100."]}